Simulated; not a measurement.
{"film": "amorphous InGaZnO₄ (cooled at 3 K/ps)", "defect": "a doubly ionised oxygen vacancy", "series": "Oxygen vacancies in whole cells of amorphous In–Ga–Zn oxides, from film to film", "method": "Plane-wave PAW DFT in our DFT code, at the one k-point (¼, ¼, ¼) and at the film's own fixed lattice. r²SCAN found the structures, with the middle of a smooth cutoff at 330 eV in the searches and then at 540 eV. HSE06, DD-PBE0 and HISS are single points at those structures, at 510 eV. DD-PBE0 has 1/ε∞ = 0.275 of exact exchange, by the film's calculated ε∞, and HISS is a double range-separated hybrid. An even number of electrons was relaxed without spin, and then tested for a lower magnetic state in r²SCAN, but not in the hybrids. \"HSE06, relaxed\" has each structure converged again in HSE06. The search alone was at the k-point (½, ½, ½). A site is named by the metals about its O in the perfect film. A vacancy's site is the O's place that is left over when all O are matched to those by the least movement. The vacancy was relaxed at every O, and again with each near O halfway into it. Further starts came from a learned potential, which relaxed nine hard shakes at every O, and annealed the 16 lowest sites for 16 ps at up to 900 K. The neutral vacancy was relaxed at every O and about the lowest ionised forms, with metals drawn together, but had no anneal of its own, which may raise the level. A neutral form counts only if it keeps its electrons, though one that gives them to the conduction band may lie lower. A minimum or a hop wasn't kept if its atoms that move over 0.5 Å (16 or more, for a neutral form) form a chain across the cell, and so join their own images. A glass can relax for good when it's disturbed. So at low or limiting minima the defect was undone and the film relaxed, and any gain of over 0.05 eV was added back there, and at each minimum that is nearer to that film than to the first. That test can miss a gain, so a low site may still owe some of its depth to one. It can also find a gain that a form hadn't taken, which puts that form too high. A vacancy's O was put back in its own place and in other holes, 24 of them for the lowest sites. Hops between those minima were then tried in rounds, the likeliest to carry the flow first, by nudged elastic bands, and each saddle was converged and relaxed down both sides. It gets the lesser of their gains, and lies no lower than either. A converged elastic band also joins its own ends, at its top, and a low one that failed to was run longer, with twice the images. A band can step over a narrow saddle or a gain, or pass through a minimum or a hop that spans the cell, and so may join its ends too low. A minimum's chain across the cell was counted from the first film. But once the search had ended, up to two refused minima of charge +2 were tested further, if they lay over 0.05 eV under the lowest and had no chain as counted from a film that had relaxed for good. Each was kept if it stayed that low after more tests for a gain, and also after allowing for its change against plain vacancies in a cell four times as large. A gain that those tests found was also added back at any kept minimum that is nearer to its film than to every earlier one. The long-range barrier is the top of the lowest way that was found from a site to its own periodic image, over the cell's lowest site, without the zero-point energy. The diffusivity D is that of one defect in equilibrium on the whole periodic network, as the mean of three axes. The search aims at the lowest way in any direction, so D is often that of one channel, which repeats from cell to cell. Rates are from harmonic transition-state theory with quantum modes and no thermal expansion, times Skodje and Truhlar's tunnelling factor for a parabolic barrier. A prefactor is one saddle's rate divided by exp(−barrier/kT), so it includes the zero-point energy, which the barrier leaves out. Every method's rate has r²SCAN's prefactor, in which any other mode within 15 cm⁻¹ of zero counts as 15. The modes are the whole cell's, at the search's settings. A site's share of the time includes its vibrations' free energy, and a rate from the lowest site counts only for that site's share. Only the sites and saddles that matter most were converged at 540 eV, and have their own hybrids and modes. The rest keep the search's energies, moved as those moved on average, though a hybrid can reorder them by a few tenths of an eV. A linear fit of ours, of the hybrids' energies to interatomic distances, then picked any further minima of charge +2 that a hybrid might put under the lowest, and up to three of those were converged too. One was passed over if it lay in another relaxed film, or if its own or a neighbour's undoing showed a gain in r²SCAN, or by that fit one of over half its depth in a hybrid. No value is the fit's. It also picked saddles to converge, where their assumed heights made a hybrid's way across seem too low or too high. A step's free energy is never taken as lower than that of either end. Where unconverged minima more than halved D in that way, the weightiest were converged too. A missed hop would make D too low, and a missed deeper site too high. A real film also has rarer and deeper sites than one cell, and other defects that trap, so fewer defects should move more slowly there. A formation energy has the Fermi level at the same method's conduction edge, with the atoms at rest, counts O from ½O₂ and H from ½H₂, and has Kumagai and Oba's correction for a charge's images, as the mean over the cell's converged structures at that charge. The level is the Fermi level at which the lowest forms that were found at the two charges tie, wherever they lie in the cell. It's counted from that edge, so one in the gap is negative. D is the vacancy's, as the net flow of O that it carries, and not a tracer's. D at the edge is for the Fermi level at the conduction edge, if the ionised vacancy freely becomes the cell's lowest neutral one, which is assumed not to move. That one's hops would raise it, and a lower neutral form would lower it. It leaves out the charge +1, and the change in vibrations between those two. In, Ga and Zn count as bonded to O within 2.65, 2.35 and 2.5 Å, and to H within 2.45, 2.2 and 2.25. A bond to O is broken or made if it passes that by 0.15 Å on both sides.", "film's_making": "The film is modelled by 8 cubic, periodic and stoichiometric cells of 168 atoms, with no surface and no hydrogen of their own. A learned potential cooled each from a melt, at 3 K/ps from 1,900 to 700 K, at no pressure. r²SCAN relaxed the cells to zero pressure, though a cube keeps a shear stress of about 1 GPa, and aged them: it put a vacancy (neutral, and +2) or a proton at each O, or a hydride beside each metal atom, relaxed, undid that and relaxed again, and kept any form that was over 0.04 eV lower with no O–O or metal–metal bond. A wider search can still find lower ones. A sputtered or ALD film isn't made so, and its structure may differ.", "known_errors": "An ionised vacancy's change fills much of so small a cell, so one cell's figures are rough. In six cells of different compositions, r²SCAN's search went on with more starts at every O, about 65% more hops and a longer anneal at 1,000 K. That found a lower way across in three, by 0.10 to 0.32 eV, and moved the barrier by 0.13 eV (root mean square; 9%) and D at 300 °C by 0.9 of a decade. In 12 cells the lowest site and the two weightiest saddles were converged again in a cell eight times as large, in r²SCAN at the lower cutoff and with no new search. The heights of 19 saddles moved by 0.27 eV (root mean square; 19% of the mean barrier), and by up to 0.8, while 5 didn't converge. None of those cells was of lowered density. A minimum that is nearer to several relaxed films than to the first takes the greatest of their gains, which may be too much. At the search's own sites every method takes r²SCAN's gain, which the lowest has in about a third of the cells. Some of a site's depth in a hybrid may be a gain of the film's that r²SCAN lacks. The remaining tests were of single hops in such films. At the full cutoff and with opposite finite differences, 12 hops' r²SCAN prefactors moved by 0.08 of a decade (root mean square; 20%), but the harmonic approximation itself wasn't tested. At the same structures, 31 r²SCAN barriers differed in VASP by 0.05 eV (root mean square; 6%). Against the RPA at the same structures, 36 barriers of defects with H were on average 12% lower in r²SCAN, and 7 to 8% in HSE06 and DD-PBE0, while HISS's scattered by 12%. For 24 of bare vacancies, the root mean square difference was 5% in HSE06 and DD-PBE0, 10% in r²SCAN and 14% in HISS.", "lab_check": "We found no measured barrier or rate that is known to be this defect's, so these values are unchecked. Models of films' anneals and transistors' drift that were built on like calculations have missed their tests against measurements.", "cell": {"name": "cell 3", "atoms": "In24 Ga24 Zn24 O96", "side_Å": 12.85, "film's_density_g/cm³": 5.88, "defects_per_cm³": "5e+20"}, "search": "701 relaxations and 630 tried hops gave 530 minima and 300 saddles that were kept. Of those, 7 sites and 12 tops were converged at 540 eV and kept, which in r²SCAN at 300 °C have 78% of the defect's time and 79% of the resistance. The main ones are given.", "lowest_sites": [{"site": "O 130 (In2Zn)", "film's_change": {"furthest_move": "O by 1.68 Å", "move_over_0.5_Å": "12 O, 2 In and 4 Zn", "bonds_broken": "5 In–O, 3 Ga–O and 4 Zn–O", "bonds_made": "3 In–O, 1 Ga–O and 5 Zn–O"}, "over_the_lowest_eV": {"r²SCAN": 0.0, "HSE06": 0.0, "DD-PBE0": 0.0, "HISS": 0.0, "HSE06, relaxed": 0.0}, "share_of_the_defect's_time_in_r²SCAN": {"100 °C": "23%", "400 °C": "17%"}}, {"site": "O 102 (Ga2Zn2)", "film's_change": {"furthest_move": "Zn by 1.00 Å", "move_over_0.5_Å": "1 Zn, 4 O and 1 In", "bonds_broken": "2 In–O and 2 Zn–O", "bonds_made": "2 In–O, 2 Ga–O and 2 Zn–O"}, "over_the_lowest_eV": {"r²SCAN": 0.02, "HSE06": 0.15, "DD-PBE0": 0.2, "HISS": 0.37, "HSE06, relaxed": 0.12}, "share_of_the_defect's_time_in_r²SCAN": {"100 °C": "10%", "400 °C": "8%"}}, {"site": "O 102 (Ga2Zn2)", "film's_change": {"furthest_move": "Zn by 1.00 Å", "move_over_0.5_Å": "1 Zn and 4 O", "bonds_broken": "1 In–O and 2 Zn–O", "bonds_made": "1 In–O, 1 Ga–O and 2 Zn–O"}, "over_the_lowest_eV": {"r²SCAN": 0.04, "HSE06": 0.24, "DD-PBE0": 0.3, "HISS": 0.53, "HSE06, relaxed": 0.12}, "share_of_the_defect's_time_in_r²SCAN": {"100 °C": "38%", "400 °C": "31%"}, "notes": ["Converging it again in HSE06 moved an atom by 0.6 Å, to the same structure as another site, so the two count once in relaxed HSE06."]}], "lowest_way_across_in_r²SCAN": {"steps": 21, "sites": "O 139 (InGa2Zn), O 94 (In2Zn2), O 99 (Ga2Zn), O 102 (Ga2Zn2), O 99 (Ga2Zn), O 82 (InGa2), O 139 (InGa2Zn), O 129 (In2Ga), O 83 (InGaZn), O 161 (InGaZn), O 139 (InGa2Zn)"}, "limiting_steps": [{"step": "O moves into the vacancy", "top": "a saddle", "sites": ["InGa2Zn", "In2Ga"], "O_moves_Å": 1.42, "film's_change": {"furthest_move": "O by 1.75 Å", "move_over_0.5_Å": "4 O, 2 Zn and 2 In", "bonds_broken": "2 In–O and 4 Zn–O", "bonds_made": "1 In–O, 2 Ga–O and 2 Zn–O"}, "moving_O's_metals": "Ga at 1.82 Å (4 O), Zn at 1.95 Å (4 O), Zn at 2.11 Å (5 O), Zn at 2.37 Å (5 O)", "atoms_within_3.5_Å_of_the_moving_O_xyz": "O 0.00 0.00 0.00; Ga -0.60 -0.91 1.46; Zn 1.54 0.10 -1.19; Zn -1.09 -0.44 -1.75; Zn -0.64 1.92 1.22; O -2.16 0.19 1.63; O 0.47 0.17 -2.85; O -2.64 -1.01 -0.76; O -2.20 1.54 -1.38; O 0.58 -0.78 2.87; O 2.40 1.78 -0.78; O -1.14 -2.71 1.41; Ga -3.22 0.64 0.00; O 0.71 1.97 2.65; O -0.15 3.42 0.08; O 3.16 -1.05 -1.06", "imaginary_wavenumber_cm⁻¹": 81, "over_the_lowest_site_eV": {"r²SCAN": 1.27, "HSE06": 1.39, "DD-PBE0": 1.43, "HISS": 1.61, "HSE06, relaxed": 1.39}, "prefactor_from_r²SCAN's_lowest_site_THz": {"100 °C": 210.0, "200 °C": 180.0, "300 °C": 160.0, "400 °C": 150.0}, "share_of_the_network's_resistance_in_r²SCAN": {"100 °C": "63%", "400 °C": "19%"}, "sets_the_barrier_in": ["HSE06", "DD-PBE0", "HISS", "HSE06, relaxed"]}, {"step": "the film rearranges about the defect", "top": "a saddle", "sites": ["InGa2"], "O_moves_Å": 1.33, "film's_change": {"furthest_move": "O by 1.33 Å", "move_over_0.5_Å": "3 O", "bonds_broken": "1 Ga–O", "bonds_made": "2 Zn–O"}, "moving_O's_metals": "Ga at 1.81 Å (4 O), Zn at 1.88 Å (4 O)", "atoms_within_3.5_Å_of_the_moving_O_xyz": "O 0.00 0.00 0.00; Ga -0.18 -1.26 1.29; Zn 0.07 1.65 0.90; Zn 2.00 -0.58 -1.44; Ga -2.55 0.33 -0.65; Zn -0.38 -1.40 -2.25; O -2.00 -1.35 -1.22; O -1.67 1.36 -1.91; O -1.92 -0.98 1.97; O 1.06 -2.35 -1.40; O 1.22 -1.00 2.50; O 0.57 3.04 -0.38; O 2.81 1.18 -1.06; O -0.31 -3.10 1.12; O 1.38 1.84 2.41; O 1.08 -0.29 -3.24; O -1.25 2.33 2.21", "imaginary_wavenumber_cm⁻¹": 131, "over_the_lowest_site_eV": {"r²SCAN": 1.07, "HSE06": 1.14, "DD-PBE0": 1.18, "HISS": 1.24, "HSE06, relaxed": 1.14}, "prefactor_from_r²SCAN's_lowest_site_THz": {"100 °C": 2.8, "200 °C": 2.8, "300 °C": 2.8, "400 °C": 2.8}, "share_of_the_network's_resistance_in_r²SCAN": {"100 °C": "9%", "400 °C": "9%"}}, {"step": "O moves into the vacancy", "top": "a saddle", "sites": ["In2Zn2", "InGa2Zn"], "O_moves_Å": 1.67, "film's_change": {"furthest_move": "O by 1.67 Å", "move_over_0.5_Å": "5 O, 3 Zn and 1 In", "bonds_broken": "1 In–O, 3 Ga–O and 1 Zn–O", "bonds_made": "1 In–O and 3 Zn–O"}, "moving_O's_metals": "Zn at 1.95 Å (4 O), In at 2.17 Å (5 O), In at 2.20 Å (5 O)", "atoms_within_3.5_Å_of_the_moving_O_xyz": "O 0.00 0.00 0.00; Zn 1.70 -0.12 -0.97; In -0.61 -1.21 1.70; In -1.44 1.66 0.16; O -2.33 0.23 -1.12; Ga -1.26 -1.09 -2.03; O -1.82 0.56 2.06; Zn 1.54 0.79 2.23; O 2.77 0.08 0.74; O -0.28 -2.97 0.66; O 2.08 1.53 -1.93; O 1.06 -1.01 2.92; O -0.35 3.14 -0.84; O 2.02 -1.95 -1.73; Ga 1.31 -3.04 -0.37; O -0.09 -0.41 -3.39", "imaginary_wavenumber_cm⁻¹": 122, "over_the_lowest_site_eV": {"r²SCAN": 1.07, "HSE06": 1.16, "DD-PBE0": 1.19, "HISS": 1.26, "HSE06, relaxed": 1.15}, "prefactor_from_r²SCAN's_lowest_site_THz": {"100 °C": 12.0, "200 °C": 12.0, "300 °C": 11.0, "400 °C": 11.0}, "share_of_the_network's_resistance_in_r²SCAN": {"100 °C": "3%", "400 °C": "12%"}}, {"step": "one O shifts, by under 1.5 Å", "top": "a saddle", "sites": ["InGa2Zn"], "O_moves_Å": 0.85, "film's_change": {"furthest_move": "O by 0.85 Å", "move_over_0.5_Å": "1 O", "bonds_broken": "1 In–O, 1 Ga–O and 2 Zn–O", "bonds_made": "1 Ga–O and 1 Zn–O"}, "moving_O's_metals": "Zn at 1.87 Å (5 O), In at 2.11 Å (6 O), Ga at 2.28 Å (5 O)", "atoms_within_3.5_Å_of_the_moving_O_xyz": "O 0.00 0.00 0.00; Zn -1.00 0.40 -1.53; In 0.48 1.80 0.98; Ga 2.18 -0.44 -0.50; Ga -2.06 -0.18 1.20; O 2.29 1.44 -0.12; O -1.04 0.98 2.31; O -2.48 -1.20 -0.32; O 2.31 -1.29 1.14; O 1.67 -1.45 -2.03; O 0.52 1.61 -2.50; Zn -1.57 -2.36 -1.57; O -0.76 3.16 -0.18; O -1.01 -0.95 -3.04", "imaginary_wavenumber_cm⁻¹": 148, "over_the_lowest_site_eV": {"r²SCAN": 1.25, "HSE06": 1.46, "DD-PBE0": 1.52, "HISS": 1.79, "HSE06, relaxed": 1.45}, "prefactor_from_r²SCAN's_lowest_site_THz": {"100 °C": 17.0, "200 °C": 12.0, "300 °C": 10.0, "400 °C": 9.2}, "share_of_the_network's_resistance_in_r²SCAN": {"100 °C": "6%", "400 °C": "1%"}, "sets_the_barrier_in": ["r²SCAN"]}], "long-range_barrier_eV": {"r²SCAN": 1.25, "HSE06": 1.39, "DD-PBE0": 1.43, "HISS": 1.61, "HSE06, relaxed": 1.39}, "its_range_across_methods": {"eV": 0.36, "percent_of_their_mean": 25}, "that_barrier_plus_the_lowest_site's_formation_energy_eV": {"r²SCAN": 3.3, "HSE06": 3.51, "DD-PBE0": 4.35, "HISS": 4.58, "HSE06, relaxed": 3.57}, "plainly_relaxed_vacancies_over_the_lowest_site_in_r²SCAN_eV": {"least": 0.27, "median": 1.39}, "level_(+2/0)_between_the_lowest_forms,_from_the_conduction_edge_eV": {"r²SCAN": 0.29, "HSE06": 0.15, "DD-PBE0": -0.23, "HISS": -0.12, "HSE06, relaxed": 0.1}, "diffusivity": {"100 °C": {"log10_of_D_in_cm²/s": {"r²SCAN": -17.7, "HSE06": -18.9, "DD-PBE0": -19.5, "HISS": -21.8, "HSE06, relaxed": -18.8}, "range_in_decades": 4.1, "log10_of_D_at_the_edge": {"r²SCAN": -17.7, "HSE06": -18.9, "DD-PBE0": -25.6, "HISS": -25.0, "HSE06, relaxed": -18.8}}, "200 °C": {"log10_of_D_in_cm²/s": {"r²SCAN": -14.3, "HSE06": -15.1, "DD-PBE0": -15.5, "HISS": -17.3, "HSE06, relaxed": -15.0}, "range_in_decades": 3.0, "log10_of_D_at_the_edge": {"r²SCAN": -14.3, "HSE06": -15.1, "DD-PBE0": -20.3, "HISS": -19.8, "HSE06, relaxed": -15.0}}, "300 °C": {"log10_of_D_in_cm²/s": {"r²SCAN": -12.2, "HSE06": -12.7, "DD-PBE0": -13.0, "HISS": -14.4}, "range_in_decades": 2.2, "log10_of_D_at_the_edge": {"r²SCAN": -12.2, "HSE06": -12.7}}, "400 °C": {"log10_of_D_in_cm²/s": {"r²SCAN": -10.6, "HSE06": -11.0, "DD-PBE0": -11.3, "HISS": -12.4, "HSE06, relaxed": -11.0}, "range_in_decades": 1.7, "log10_of_D_at_the_edge": {"r²SCAN": -10.6, "HSE06": -11.0, "DD-PBE0": -14.5, "HISS": -14.1, "HSE06, relaxed": -11.0}}}, "Arrhenius_fit_of_D": {"activation_energy_eV": {"r²SCAN": 1.18, "HSE06": 1.31, "DD-PBE0": 1.36, "HISS": 1.57, "HSE06, relaxed": 1.31}, "log10_of_D0_in_cm²/s": {"r²SCAN": -1.8, "HSE06": -1.2, "DD-PBE0": -1.1, "HISS": -0.6, "HSE06, relaxed": -1.2}}, "notes": ["In the search, the defect was undone at 48 minima of charge +2, and gains of up to 0.26 eV were added back at 51 of all 530.", "Of the minima that the fit picked, 1 was passed over for a likely gain of the film's, which wasn't added back.", "At 1 of the converged sites and tops the run in relaxed HSE06 failed or moved away, so the HSE06 single point stands in, plus the others' mean change on relaxing."], "run_times": ["rough r²SCAN relaxations of a search, in our DFT code, 205 runs (168 atoms): 53 to 1,388 s each on 4 vCPUs (AMD EPYC, Intel Xeon).", "rough r²SCAN searches for saddles, from guesses or nudged elastic bands, with their descents, in our DFT code, 242 runs (167 atoms): 119 to 5,607 s each on 4 vCPUs (AMD EPYC, Intel Xeon).", "rough r²SCAN nudged elastic bands with twice the images, and their saddles and descents, in our DFT code (167 atoms): 918 s on 8 vCPUs (AMD EPYC).", "rough r²SCAN relaxations of a search, in our DFT code, 8 runs (168 atoms): 101 to 526 s each on 8 vCPUs (AMD EPYC, Intel Xeon).", "r²SCAN relaxation and single point, in our DFT code, 7 runs (167 atoms): 152 to 203 s each on 8 vCPUs (AMD EPYC).", "single points in HSE06, DD-PBE0, HISS, with the search for lower states, in our DFT code, 19 runs (167 atoms): 39 to 89 s each on one H100.", "HSE06 relaxation and single point, in our DFT code, 7 runs (167 atoms): 23 to 33 s each on one H100.", "the whole cell's rough r²SCAN force constants, by finite differences, in our DFT code, 19 runs (167 atoms): 131 to 255 s each on one H100.", "r²SCAN saddle search and single point, in our DFT code, 12 runs (167 atoms): 169 to 430 s each on 8 vCPUs (AMD EPYC, Intel Xeon).", "HSE06 saddle search and single point, in our DFT code, 11 runs (167 atoms): 28 to 39 s each on one H100.", "the molecule O₂ in each method, in our DFT code (2 atoms): 256 s on 8 vCPUs (AMD EPYC)."]}